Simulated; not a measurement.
{"series": "Adsorption of SiMe4 on monoclinic HfO₂(-111)", "what_changes": "how the surface is ended", "about": "These values are gathered from the members' own records, and the series may have further members that aren't given here. A pair of members is compared in the methods that have both. The methods disagree on it if two put it in opposite orders, each by more than any stated margin, and it's otherwise too close to tell if one is within that margin. Signs are counted likewise. A percentage is null where the mean size is within the margin. Agreement between methods doesn't show that they're right.", "quantities": [{"quantity": "adsorption energy, in eV", "methods_and_checks": ["Plane-wave PAW DFT, with one adsorbate in a periodic slab's cell. A learned potential proposed the poses, r²SCAN+rVV10 relaxed the best, and the other functionals took its lowest structure, which they relaxed again on metals and left as it was elsewhere, so another form may be lower in them. Each value is for the lowest structure found in which the adsorbate stays whole, counted from the clean slab and the free adsorbate, and is negative for binding. A member that reacted in every start, or in effect in its lowest structure, is missing. Reactions weren't searched for and no barrier was calculated, so a member with no remark on a lower product may be only metastable too. Members can also differ in their cell, as each one's coverage shows, and unlike surfaces in their slab's thickness and in how fully they're ended."], "members": [{"member": "bare monoclinic HfO₂(-111)", "note": "0.8 per nm²; H partly bonded to the surface's Hf at 2.59 Å; its class is unchecked against measurements", "r²SCAN+rVV10": -0.7, "rev-vdW-DF2": -0.51, "RPBE-D3": -0.56, "HSE06-D3": -0.82, "ωB97M-V": -0.75}, {"member": "chlorinated monoclinic HfO₂(-111), with 2.3 terminal Cl and 6.9 bridging Cl per nm²", "note": "0.8 per nm²; no bond to the surface; its class is unchecked against measurements", "r²SCAN+rVV10": -0.36, "rev-vdW-DF2": -0.33, "RPBE-D3": -0.38, "HSE06-D3": -0.48, "ωB97M-V": -0.43}, {"member": "fluorinated monoclinic HfO₂(-111), with 18.3 F per nm²", "note": "0.8 per nm²; H partly bonded to the surface's Hf at 2.69 Å, with 1 Hf–F bond of the slab opened; counted from a metastable form of the clean slab; its class is unchecked against measurements", "r²SCAN+rVV10": -0.43, "rev-vdW-DF2": -0.31, "RPBE-D3": -0.37, "HSE06-D3": -0.55, "ωB97M-V": -0.44}, {"member": "hydroxylated monoclinic HfO₂(-111), with 2.3 terminal OH and 2.3 bridging OH per nm²", "note": "0.8 per nm²; C partly bonded to the surface's Hf at 3.02 Å; its class is unchecked against measurements", "r²SCAN+rVV10": -0.67, "rev-vdW-DF2": -0.5, "RPBE-D3": -0.57, "HSE06-D3": -0.77, "ωB97M-V": -0.71}, {"member": "hydroxylated monoclinic HfO₂(-111), with 2.3 terminal OH, 2.3 bridging OH and 2.3 H₂O per nm²", "note": "0.8 per nm²; C partly bonded to the surface's Hf at 3.07 Å; its class is unchecked against measurements", "r²SCAN+rVV10": -0.55, "rev-vdW-DF2": -0.41, "RPBE-D3": -0.5, "HSE06-D3": -0.63, "ωB97M-V": -0.57}], "agreement": {"margin": 0.05, "all methods": {"on_each_member's_sign": {"agree": 5, "disagree": 0}, "on_each_pair's_order": {"agree": 8, "disagree": 0, "too_close_to_tell": 2}}, "rev-vdW-DF2 against r²SCAN+rVV10": {"on_each_member's_sign": {"agree": 5, "disagree": 0}, "on_each_pair's_order": {"agree": 8, "disagree": 0, "too_close_to_tell": 2}, "mean_difference": 0.13, "mean_absolute_difference_as_percent_of_the_mean_size": 24.0, "mean_absolute_difference_in_changes_between_members_as_percent_of_their_mean_size": 40.2}, "RPBE-D3 against r²SCAN+rVV10": {"on_each_member's_sign": {"agree": 5, "disagree": 0}, "on_each_pair's_order": {"agree": 8, "disagree": 0, "too_close_to_tell": 2}, "mean_difference": 0.066, "mean_absolute_difference_as_percent_of_the_mean_size": 13.7, "mean_absolute_difference_in_changes_between_members_as_percent_of_their_mean_size": 40.2}, "HSE06-D3 against r²SCAN+rVV10": {"on_each_member's_sign": {"agree": 5, "disagree": 0}, "on_each_pair's_order": {"agree": 9, "disagree": 0, "too_close_to_tell": 1}, "mean_difference": -0.108, "mean_absolute_difference_as_percent_of_the_mean_size": 19.9, "mean_absolute_difference_in_changes_between_members_as_percent_of_their_mean_size": 10.9}, "ωB97M-V against r²SCAN+rVV10": {"on_each_member's_sign": {"agree": 5, "disagree": 0}, "on_each_pair's_order": {"agree": 8, "disagree": 0, "too_close_to_tell": 2}, "mean_difference": -0.038, "mean_absolute_difference_as_percent_of_the_mean_size": 7.0, "mean_absolute_difference_in_changes_between_members_as_percent_of_their_mean_size": 16.3}}}]}